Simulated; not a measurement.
{"series": "Local modes of H_i in zinc-blende ZnS, by charge", "what_changes": "the charge", "about": "These values are gathered from the members' own records, and the series may have further members that aren't given here. A pair of members is compared in the methods that have both. The methods disagree on it if two put it in opposite orders, each by more than any stated margin, and it's otherwise too close to tell if one is within that margin. Signs are counted likewise. A percentage is null where the mean size is within the margin. Agreement between methods doesn't show that they're right.", "quantities": [{"quantity": "the harmonic wavenumber of the highest local vibrational mode of the defect's light atoms and their neighbours, in cm⁻¹", "methods_and_checks": ["Plane-wave PAW DFT in VASP, by finite displacements, in cells of 64 to 224 sites. Each method relaxes the defect itself, on one fixed lattice. A mode counts as local only outside the host's phonon bands, so a defect with none may still vibrate faster than one whose mode lies in a gap between them. Another method's value is for the mode that is highest in r²SCAN, though it may not be that method's own highest. It's r²SCAN's value times their ratio, which may be from a smaller cell or fewer k-points. A small v is a vacancy. For modes of H, r²SCAN passed a check against 43 measured lines, mostly stretches, in Si, Ge, III–V and II–VI compounds and oxides. Taking the anharmonic fundamental where one is given, it was 3.3% off on average and 12% at worst, and its changes between defects in one host were 15% off, with the right sign in all 61 that were over 3%. Ten of those stretches have only a harmonic value, which was 5% too high on average. With the same anharmonic shifts, HSE06 was about 4% off (mostly too high), PBEsol 6% (mostly too low) and RPBE 3%."], "members": [{"member": "-1", "note": "In r²SCAN it lies 265% above the host's phonon bands. The light atom with the largest share is H (99%), which is nearest to Zn at 1.78 Å and Zn at 1.78 Å.", "r²SCAN": 1282.0, "HSE06": 1257.0, "PBEsol": 1212.0, "RPBE": 1209.0}, {"member": "+1", "note": "In r²SCAN it lies 653% above the host's phonon bands. The light atom with the largest share is H (97%), which is nearest to S at 1.34 Å.", "r²SCAN": 2646.0, "HSE06": 2734.0, "PBEsol": 2505.0, "RPBE": 2596.0}], "agreement": {"margin": 10.0, "all methods": {"on_each_member's_sign": {"agree": 2, "disagree": 0}, "on_each_pair's_order": {"agree": 1, "disagree": 0}}, "HSE06 against r²SCAN": {"on_each_member's_sign": {"agree": 2, "disagree": 0}, "on_each_pair's_order": {"agree": 1, "disagree": 0}, "mean_difference": 31.5, "mean_absolute_difference_as_percent_of_the_mean_size": 2.9, "mean_absolute_difference_in_changes_between_members_as_percent_of_their_mean_size": 8.3}, "PBEsol against r²SCAN": {"on_each_member's_sign": {"agree": 2, "disagree": 0}, "on_each_pair's_order": {"agree": 1, "disagree": 0}, "mean_difference": -106.0, "mean_absolute_difference_as_percent_of_the_mean_size": 5.4, "mean_absolute_difference_in_changes_between_members_as_percent_of_their_mean_size": 5.2}, "RPBE against r²SCAN": {"on_each_member's_sign": {"agree": 2, "disagree": 0}, "on_each_pair's_order": {"agree": 1, "disagree": 0}, "mean_difference": -61.5, "mean_absolute_difference_as_percent_of_the_mean_size": 3.1, "mean_absolute_difference_in_changes_between_members_as_percent_of_their_mean_size": 1.7}}}]}